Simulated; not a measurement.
{"material": "amorphous As₃₉Si₁₄S₂₈.₇Se₁₈.₃", "family": "chalcogenide glasses", "design": {"Ge": 0, "As": 39, "Sb": 0, "Si": 14, "Ga": 0, "chalcogens": {"S": 61, "Se": 39}}, "nominal_atomic_percent": {"As": 39, "Si": 14, "S": 28.67, "Se": 18.33}, "method": "One small cell of this glass, which a learned potential quenched from the melt. r²SCAN-D3 in the DFT code relaxed the atoms without spin, in a cell whose volume the potential had set, and HSE06 was run on the result. A gap lies between a cell's highest filled and lowest empty levels at Γ. The gap without tail states leaves about four orbitals per hundred atoms out of each band. The formation energy is from the elements' crystals, with no correction. The quench is many orders of magnitude faster than any real melt's, and the glass has no hydrogen or pores, so a deposited film may be denser or lighter. This composition may crystallise or unmix when it is really melted. In tests r²SCAN-D3 lowered the potential's resting cells by 20 to 75 meV/atom, so the potential's structures are approximate.", "check_against_measurements": "None of these values has been checked against measurements.", "atoms_in_the_cell": {"As": 32, "S": 23, "Se": 15, "Si": 11}, "shows_crystalline_order": false, "formation_energy_ev_per_atom": -0.199, "r2scan_gap_ev": 1.711, "r2scan_gap_without_tail_states_ev": 2.049, "hse06_gap_ev": 2.199, "hse06_gap_without_tail_states_ev": 2.56, "relaxation": {"converged": true, "steps": 12, "energy_change_ev": -1.159, "largest_force_left_ev_per_angstrom": 0.051}, "structure_from_the_learned_potential": {"cubic_cell_side_angstrom": 13.417, "positions_angstrom": {"As": [[7.704, 1.26, 6.804], [11.667, 7.422, 0.949], [10.444, 2.7, 5.007], [7.331, 1.294, 12.629], [9.473, 10.315, 10.054], [5.146, 7.885, 12.425], [6.657, 3.451, 0.293], [2.15, 13.306, 0.989], [8.778, 4.352, 5.955], [4.099, 5.574, 12.648], [0.049, 10.642, 6.769], [5.334, 9.842, 6.534], [12.132, 1.043, 2.352], [13.195, 0.031, 0.358], [4.713, 12.047, 11.197], [5.62, 7.346, 6.353], [3.601, 2.805, 6.301], [4.656, 1.27, 4.62], [8.794, 0.478, 1.052], [7.0, 10.27, 9.431], [8.366, 5.315, 3.708], [5.601, 13.382, 6.492], [9.048, 0.639, 4.771], [12.946, 0.401, 8.875], [4.952, 7.795, 3.969], [12.634, 10.983, 0.219], [7.877, 1.797, 2.926], [2.632, 13.398, 10.827], [3.429, 1.739, 13.202], [7.447, 10.956, 12.739], [9.716, 3.475, 2.783], [7.669, 11.756, 1.644]], "S": [[10.919, 11.018, 1.707], [9.363, 8.315, 11.154], [13.11, 3.446, 12.691], [7.46, 10.27, 7.189], [1.492, 8.942, 11.596], [10.276, 7.244, 6.075], [12.269, 9.203, 8.062], [11.865, 6.51, 3.043], [0.467, 2.408, 9.428], [6.856, 3.151, 5.916], [0.728, 9.952, 1.614], [2.669, 8.03, 4.06], [9.031, 8.76, 3.256], [9.4, 11.675, 11.879], [11.856, 0.397, 10.908], [2.199, 11.961, 12.574], [5.537, 9.974, 4.265], [6.457, 12.467, 9.671], [2.104, 9.688, 7.137], [10.741, 3.716, 10.485], [3.661, 6.641, 7.193], [1.315, 6.631, 0.477], [12.642, 6.547, 10.851]], "Se": [[2.693, 5.603, 10.683], [1.334, 12.208, 9.183], [12.774, 13.044, 4.213], [4.611, 2.898, 1.523], [4.019, 9.003, 0.849], [0.391, 6.431, 6.343], [12.737, 9.636, 4.7], [10.235, 5.726, 0.032], [0.633, 2.525, 2.679], [7.052, 7.286, 0.358], [4.348, 1.324, 8.038], [2.92, 13.047, 4.331], [5.368, 12.539, 1.654], [5.849, 4.312, 11.607], [1.23, 2.215, 6.298]], "Si": [[1.843, 8.731, 0.264], [5.26, 0.177, 13.031], [12.401, 2.451, 10.929], [8.512, 8.885, 13.018], [1.133, 6.841, 11.75], [2.223, 7.803, 6.134], [11.739, 4.917, 11.936], [10.025, 7.01, 3.956], [12.227, 8.075, 6.257], [10.024, 9.1, 1.417], [1.13, 1.053, 4.363]]}}, "structure_relaxed_by_dft": {"cubic_cell_side_angstrom": 13.417, "positions_angstrom": {"As": [[7.664, 1.115, 6.783], [11.533, 7.291, 0.89], [10.393, 2.521, 5.153], [7.095, 1.449, 12.7], [9.55, 10.616, 10.26], [5.085, 7.875, 12.24], [6.293, 3.442, 0.497], [1.916, 13.276, 0.821], [8.77, 4.232, 6.127], [3.978, 5.626, 12.639], [0.415, 10.466, 6.615], [5.667, 9.821, 6.813], [12.043, 0.914, 2.498], [12.885, 0.046, 0.343], [4.684, 12.1, 11.111], [6.008, 7.407, 6.216], [3.603, 2.74, 6.354], [4.558, 1.091, 4.693], [8.564, 0.558, 1.068], [7.128, 10.546, 9.515], [8.397, 5.226, 3.87], [5.497, 13.326, 6.699], [8.964, 0.558, 4.724], [13.119, 0.638, 8.524], [5.196, 8.139, 3.94], [12.483, 10.993, 0.105], [7.753, 1.884, 2.99], [2.728, 0.129, 10.56], [3.146, 1.771, 13.128], [7.401, 11.086, 12.801], [9.751, 3.371, 2.892], [7.412, 11.907, 1.712]], "S": [[10.932, 10.872, 1.771], [9.483, 8.582, 11.314], [12.936, 3.379, 12.611], [7.802, 10.434, 7.359], [1.38, 8.938, 11.365], [10.669, 6.841, 6.137], [12.457, 9.219, 7.94], [11.94, 6.501, 2.957], [0.464, 2.613, 9.338], [6.839, 3.077, 6.034], [0.796, 10.132, 1.364], [2.98, 7.763, 4.115], [9.128, 8.658, 3.471], [9.325, 11.982, 12.01], [11.904, 0.393, 10.518], [2.018, 12.11, 12.257], [5.627, 10.297, 4.595], [6.489, 12.708, 9.779], [2.45, 9.536, 7.154], [10.58, 3.673, 10.414], [4.164, 6.561, 7.163], [1.332, 6.743, 0.358], [12.499, 6.515, 10.868]], "Se": [[2.58, 5.518, 10.67], [1.51, 12.468, 8.815], [12.702, 12.907, 4.375], [4.193, 2.896, 1.571], [3.984, 9.185, 0.55], [0.746, 6.266, 6.561], [13.104, 9.285, 4.63], [10.037, 5.633, 13.37], [0.617, 2.29, 2.724], [6.9, 7.367, 0.327], [4.469, 1.456, 8.247], [2.81, 12.873, 4.507], [5.115, 12.583, 1.613], [5.682, 4.238, 11.694], [1.234, 2.321, 6.233]], "Si": [[1.822, 8.831, 0.029], [5.045, 0.237, 12.989], [12.314, 2.448, 10.768], [8.401, 8.963, 13.138], [1.032, 6.839, 11.66], [2.566, 7.623, 6.211], [11.573, 4.861, 11.873], [10.131, 6.833, 4.052], [12.545, 7.867, 6.293], [9.935, 8.975, 1.517], [1.074, 0.884, 4.479]]}}, "run_times": ["a learned potential's quench at 0.5 K/ps in LAMMPS, 4 melts to a run, 4 runs (399 to 401 atoms): 6,047 to 6,168 s each on 4 vCPUs (AMD EPYC).", "a learned potential's quench of 6 small cells in LAMMPS (81 atoms): 267 s on 4 vCPUs (AMD EPYC).", "r²SCAN-D3 relaxation, 6 runs (77 to 82 atoms): 57 to 310 s each on 16 vCPUs (AMD EPYC, Intel Xeon).", "r²SCAN-D3 single point, 6 runs (77 to 82 atoms): 11 to 37 s each on 16 vCPUs (AMD EPYC, Intel Xeon).", "HSE06 single point, 6 runs (77 to 82 atoms): 25 to 60 s each on 16 vCPUs (AMD EPYC, Intel Xeon)."]}